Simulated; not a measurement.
{"material": "P-3m1 Pr₂O₂S(0001) on Cmce LaOS(110)", "family": "junctions of semiconductors and insulators", "design": {"substrate": "LaOS", "film": "Pr2O2S", "fit": 1}, "method": "One abrupt interface between two stoichiometric slabs in vacuum, at 0 K, with the film strained to the substrate. Indices are on the axes of each space group's standard setting. Each crystal was relaxed beforehand in r²SCAN+rVV10 in VASP. The learned potential PET-MAD ranked its faces and endings, and with D3 chose the arrangement, and but for magnetic metals and some other magnets set the film's thinning and inner displacements and each slab's far face, which DFT holds as they are. r²SCAN+rVV10 in our DFT code (PAW, 480 eV, dipole correction) relaxed up to 6 Å on each side of the interface, and the same atoms of each slab alone, for up to three pairs of endings. The values are those of the pair with the highest work of separation less the cost of its two cuts, which is the potential's less what the bare slabs gain in DFT. Band edges are those of the unstrained bulk crystals in HSE06, plus any spin–orbit shift from r²SCAN in VASP, lined up by the atoms' potentials in each slab's middle, and followed to the interface along any field there.", "check_against_measurements": {"summary": "The valence offsets were compared with published measurements on 103 pairs, whatever face was measured, and the conduction offsets on 40, many of them derived from measured gaps. They were 0.91 and 0.93 eV off (root mean square). Half of the valence offsets were within 0.38 eV, but 19 missed by over 1 eV, and the worst by 3.9 eV. Sorted afterwards, those with a face that is said to be made neutral by a partly filled plane, or with a warning of a field, did no better than predicting no change, and those with a gap of over 6 eV were about 1.2 eV off. The work and the dipole are unchecked. About a fifth of the library was added after this comparison: most of its magnets, ordered alloys and semimetals, every crystal of over 24 atoms, and those with Pr, Nd or a noble gas.", "properties": {"valence offset": {"bar": "missed, with a mean error in a change of 0.92 eV, against a bar of 0.35 and 1.76 for predicting no change", "least_change_taken_as_resolved": "0.95 eV"}, "conduction offset": {"bar": "missed, with a mean error in a change of 0.70 eV, against a bar of 0.35 and 1.42 for predicting no change", "least_change_taken_as_resolved": "0.95 eV"}}}, "known_limit": "Our DFT code often warns that a k-mesh, which is shifted off Γ, lacks the crystal's symmetry. For 107 bulk crystals with that warning, the HSE06 gaps were within 0.1 eV of VASP's. Its effect on the slabs is untested.", "warnings": ["The 4f electrons of Pr are held in the core, as for a trivalent atom, by pslibrary's PAW files with an added f projector that was set by agreement with VASP.", "In real Pr₂O₂S, 4f levels can lie inside this gap, which may then be narrower by over 1 eV, with a higher valence edge, and neither code has them.", "Nothing tests how far the two crystals would react in time, or whether this interface could be grown. Other faces, endings or oxygen contents can give very different values."], "substrate": {"formula": "LaOS", "space_group": "Cmce", "lattice_lengths_A": [13.189, 5.927, 5.923], "face": "(110)", "cells_in_the_ending": 1, "outer_planes_before_relaxing": "LaS, O₂ at 0.9 Å, LaS at 1.6 Å, LaS at 2.8 Å", "on_the_relaxed_bare_face": "each element's outermost atom lies at a depth of 0.0 Å for S, 0.3 Å for La and 1.0 Å for O", "hse06_gap_eV": 2.51, "r2scan_rvv10_gap_without_spin_orbit_coupling_eV": 1.82, "spin_orbit_coupling_included": true, "bare_ionisation_energy_eV": 3.76, "bare_electron_affinity_eV": 1.25}, "film": {"formula": "Pr2O2S", "space_group": "P-3m1", "lattice_lengths_A": [3.997, 3.997, 6.865], "face": "(0001)", "cells_in_the_ending": 1, "outer_planes_before_relaxing": "O, Pr at 0.6 Å, S at 2.5 Å", "on_the_relaxed_bare_face": "each element's outermost atom lies at a depth of 0.0 Å for O, 0.6 Å for Pr and 2.5 Å for S", "note": "The lattice lengths are the unstrained crystal's, and the bare levels the strained film's.", "hse06_gap_eV": 3.88, "r2scan_rvv10_gap_without_spin_orbit_coupling_eV": 3.16, "spin_orbit_coupling_included": true, "bare_ionisation_energy_eV": 5.59, "bare_electron_affinity_eV": 1.71}, "fit": "6 cells of Pr₂O₂S(0001) on 2 of LaOS(110), with [1-100] along [1-10], in 85.6 Å² and 174 atoms; the film is strained by +4.4% and −1.2% in the plane and −1.3% along its normal", "values": {"valence_offset_eV": -0.87, "conduction_offset_eV": 0.5, "work_of_separation_J_per_m2": 0.83, "shortest_distance_across_A": 2.28, "interface_dipole_eV": 0.96, "alignment": "straddling (type I), with the lower conduction edge in LaOS and the higher valence edge in LaOS"}, "standard_errors": {}, "definitions": {"valence_offset_eV": "The film's valence edge less the substrate's.", "conduction_offset_eV": "The film's conduction edge less the substrate's.", "work_of_separation_J_per_m2": "The energy to part the interface into two relaxed slabs, with the film still strained.", "shortest_distance_across_A": "The shortest distance between an atom of the substrate and one of the film.", "interface_dipole_eV": "How far joining raises the film's levels against the substrate's, from where a common vacuum level puts them."}, "search": ["the learned potential PET-MAD, with D3's dispersion, relaxed 32 placings, and has a work of separation of 0.89 J/m² for this one", "LaOS ends, before relaxing and in one cell of its face, in LaS, O₂ at 0.9 Å, LaS at 1.6 Å, LaS at 2.8 Å", "Pr₂O₂S ends, before relaxing and in one cell of its face, in O, Pr at 0.6 Å, S at 2.5 Å", "the potential has no spin, and was given La in place of Pr"], "other_endings": [], "bonding": "shortest distance across 2.28 Å (O–La, the film's atom first); contacts within 1.17 times their covalent radii and 0.7 Å of both atoms' shortest: O–La 4.7 per nm² at 2.28–3.19 Å, Pr–O 2.3 per nm² at 2.52–3.04 Å, Pr–S 5.8 per nm² at 2.90–3.32 Å, Pr–La 1.2 per nm² at 4.29 Å", "structure": {"cell_A": [[0.0, 7.23, 0.0], [-11.845, 0.0, 0.0], [0.0, 0.0, 51.84]], "symbols": "La S O O S La La S O O S La La S O O S La La S O O S La La S O O S La La S O O S La La S O O S La La S O O S La La S O O S La La S O O S La La S O O S La La S O O S La La S O O S La La S O O S La O Pr S Pr O O Pr S Pr O O Pr S Pr O O Pr S Pr O O Pr S Pr O O Pr S Pr O O Pr S Pr O O Pr S Pr O O Pr S Pr O O Pr S Pr O O Pr S Pr O O Pr S Pr O O Pr S Pr O O Pr S Pr O O Pr S Pr O O Pr S Pr O O Pr S Pr O O Pr S Pr O", "substrate_atoms": 84, "positions_from_the_learned_potential_A": [[-5.91, 5.3, 7.07], [-2.09, 0.26, 6.73], [-1.38, 3.82, 7.73], [-4.57, 3.75, 7.79], [-3.6, 7.08, 8.16], [-5.96, 2.02, 8.5], [-2.97, 4.14, 9.41], [-0.71, 6.43, 9.66], [-1.49, 2.46, 10.28], [-4.45, 2.42, 10.35], [-5.14, 5.77, 11.0], [-2.97, 0.78, 11.18], [-5.92, 2.92, 12.14], [-2.22, 5.16, 12.33], [-1.48, 1.26, 12.98], [-4.44, 1.23, 13.04], [-3.7, 4.56, 13.68], [-5.92, 6.79, 13.88], [-2.96, 1.71, 14.84], [-0.74, 3.95, 15.04], [-1.48, 0.04, 15.68], [-4.44, 0.02, 15.74], [-5.18, 3.34, 16.39], [-2.96, 5.58, 16.58], [-5.92, 0.49, 17.54], [-2.22, 2.73, 17.74], [-1.48, 6.06, 18.39], [-4.44, 6.03, 18.44], [-3.7, 2.13, 19.09], [-5.92, 4.37, 19.28], [-2.94, 6.48, 20.21], [-0.72, 1.52, 20.46], [-1.52, 4.8, 21.07], [-4.47, 4.77, 21.15], [-5.13, 0.72, 21.57], [-3.0, 3.15, 22.02], [-5.92, 5.21, 22.95], [-2.27, 0.32, 22.98], [-1.56, 3.68, 23.86], [-4.55, 3.44, 23.74], [-3.55, 6.63, 24.37], [-6.02, 1.8, 24.03], [-11.84, 5.3, 7.07], [-8.02, 0.26, 6.73], [-7.3, 3.82, 7.73], [-10.49, 3.75, 7.79], [-9.52, 7.08, 8.16], [-0.04, 2.02, 8.5], [-8.89, 4.14, 9.41], [-6.63, 6.43, 9.66], [-7.41, 2.46, 10.28], [-10.38, 2.42, 10.35], [-11.07, 5.77, 11.0], [-8.89, 0.78, 11.18], [0.0, 2.92, 12.14], [-8.14, 5.16, 12.33], [-7.4, 1.26, 12.98], [-10.36, 1.23, 13.04], [-9.62, 4.56, 13.68], [0.0, 6.79, 13.88], [-8.88, 1.71, 14.84], [-6.66, 3.95, 15.04], [-7.4, 0.04, 15.68], [-10.36, 0.02, 15.74], [-11.1, 3.34, 16.39], [-8.88, 5.58, 16.58], [0.0, 0.49, 17.54], [-8.14, 2.73, 17.74], [-7.4, 6.06, 18.39], [-10.36, 6.03, 18.44], [-9.62, 2.13, 19.09], [0.0, 4.37, 19.28], [-8.9, 6.51, 20.23], [-6.79, 1.52, 20.56], [-7.42, 4.89, 21.11], [-10.42, 4.86, 21.16], [-11.01, 0.87, 21.73], [-8.99, 3.24, 22.08], [-0.12, 5.31, 22.95], [-8.49, 0.13, 23.64], [-7.35, 3.55, 23.68], [-10.55, 3.62, 23.78], [-10.13, 6.63, 24.75], [-0.05, 1.93, 24.33], [-0.29, 0.49, 45.11], [-2.26, 1.68, 44.55], [-0.29, 2.88, 42.59], [-0.29, 0.47, 40.64], [-2.26, 1.71, 40.0], [-0.28, 0.46, 38.24], [-2.26, 1.69, 37.64], [-0.28, 2.89, 35.74], [-0.28, 0.48, 33.84], [-2.26, 1.71, 33.23], [-0.28, 0.46, 31.47], [-2.25, 1.72, 30.82], [-0.28, 2.94, 28.94], [-0.31, 0.45, 27.23], [-1.92, 1.73, 26.18], [-4.24, 0.49, 45.11], [-6.21, 1.68, 44.55], [-4.24, 2.88, 42.59], [-4.24, 0.47, 40.64], [-6.21, 1.71, 40.0], [-4.23, 0.46, 38.24], [-6.21, 1.69, 37.64], [-4.23, 2.89, 35.74], [-4.23, 0.48, 33.84], [-6.21, 1.71, 33.23], [-4.23, 0.46, 31.47], [-6.21, 1.69, 30.82], [-4.21, 2.88, 28.85], [-4.15, 0.43, 27.05], [-6.17, 1.54, 26.31], [-2.26, 4.11, 45.11], [-4.24, 5.29, 44.55], [-2.26, 6.5, 42.59], [-2.26, 4.09, 40.64], [-4.23, 5.33, 40.0], [-2.26, 4.07, 38.24], [-4.23, 5.31, 37.64], [-2.26, 6.51, 35.74], [-2.26, 4.09, 33.84], [-4.23, 5.33, 33.23], [-2.26, 4.07, 31.47], [-4.23, 5.3, 30.83], [-2.28, 6.52, 28.94], [-2.37, 4.17, 26.16], [-4.44, 5.38, 26.46], [-8.19, 0.49, 45.11], [-10.16, 1.68, 44.55], [-8.19, 2.88, 42.59], [-8.18, 0.47, 40.64], [-10.16, 1.71, 40.0], [-8.18, 0.46, 38.24], [-10.16, 1.69, 37.64], [-8.18, 2.89, 35.74], [-8.18, 0.48, 33.84], [-10.16, 1.71, 33.23], [-8.18, 0.46, 31.47], [-10.17, 1.71, 30.82], [-8.23, 2.86, 28.86], [-8.26, 0.41, 26.89], [-10.48, 1.95, 26.31], [-6.21, 4.11, 45.11], [-8.19, 5.29, 44.55], [-6.21, 6.5, 42.59], [-6.21, 4.09, 40.64], [-8.18, 5.33, 40.0], [-6.21, 4.07, 38.24], [-8.18, 5.31, 37.64], [-6.21, 6.51, 35.74], [-6.21, 4.09, 33.84], [-8.18, 5.33, 33.23], [-6.21, 4.07, 31.47], [-8.18, 5.31, 30.84], [-6.22, 6.56, 28.94], [-6.24, 4.17, 27.11], [-8.05, 5.37, 26.54], [-10.16, 4.11, 45.11], [-0.29, 5.29, 44.55], [-10.16, 6.5, 42.59], [-10.16, 4.09, 40.64], [-0.28, 5.33, 40.0], [-10.16, 4.07, 38.24], [-0.28, 5.31, 37.64], [-10.16, 6.51, 35.74], [-10.16, 4.09, 33.84], [-0.28, 5.33, 33.23], [-10.16, 4.07, 31.47], [-0.29, 5.28, 30.82], [-10.13, 6.5, 28.9], [-10.16, 4.22, 26.7], [-0.38, 5.39, 26.16]], "relaxed_positions_A": [[-5.91, 5.3, 7.07], [-2.09, 0.26, 6.73], [-1.38, 3.82, 7.73], [-4.57, 3.75, 7.79], [-3.6, 7.08, 8.16], [-5.96, 2.02, 8.5], [-2.97, 4.14, 9.41], [-0.71, 6.43, 9.66], [-1.49, 2.46, 10.28], [-4.45, 2.42, 10.35], [-5.14, 5.77, 11.0], [-2.97, 0.78, 11.18], [-5.92, 2.92, 12.14], [-2.22, 5.16, 12.33], [-1.48, 1.26, 12.98], [-4.44, 1.23, 13.04], [-3.7, 4.56, 13.68], [-5.92, 6.79, 13.88], [-2.96, 1.71, 14.84], [-0.74, 3.95, 15.04], [-1.48, 0.04, 15.68], [-4.44, 0.02, 15.74], [-5.18, 3.34, 16.39], [-2.96, 5.58, 16.58], [-5.92, 0.49, 17.54], [-2.22, 2.73, 17.74], [-1.48, 6.06, 18.39], [-4.44, 6.03, 18.44], [-3.7, 2.13, 19.09], [-5.92, 4.37, 19.28], [-2.94, 6.48, 20.22], [-0.69, 1.51, 20.47], [-1.51, 4.8, 21.08], [-4.48, 4.77, 21.14], [-5.14, 0.74, 21.55], [-2.99, 3.15, 22.04], [-5.91, 5.2, 22.97], [-2.3, 0.34, 23.0], [-1.57, 3.68, 23.9], [-4.56, 3.42, 23.73], [-3.54, 6.61, 24.41], [-6.03, 1.8, 24.04], [-11.84, 5.3, 7.07], [-8.02, 0.26, 6.73], [-7.3, 3.82, 7.73], [-10.49, 3.75, 7.79], [-9.52, 7.08, 8.16], [-0.04, 2.02, 8.5], [-8.89, 4.14, 9.41], [-6.63, 6.43, 9.66], [-7.41, 2.46, 10.28], [-10.38, 2.42, 10.35], [-11.07, 5.77, 11.0], [-8.89, 0.78, 11.18], [0.0, 2.92, 12.14], [-8.14, 5.16, 12.33], [-7.4, 1.26, 12.98], [-10.36, 1.23, 13.04], [-9.62, 4.56, 13.68], [0.0, 6.79, 13.88], [-8.88, 1.71, 14.84], [-6.66, 3.95, 15.04], [-7.4, 0.04, 15.68], [-10.36, 0.02, 15.74], [-11.1, 3.34, 16.39], [-8.88, 5.58, 16.58], [0.0, 0.49, 17.54], [-8.14, 2.73, 17.74], [-7.4, 6.06, 18.39], [-10.36, 6.03, 18.44], [-9.62, 2.13, 19.09], [0.0, 4.37, 19.28], [-8.9, 6.5, 20.25], [-6.82, 1.52, 20.57], [-7.42, 4.9, 21.11], [-10.43, 4.87, 21.16], [-11.0, 0.89, 21.76], [-8.99, 3.26, 22.11], [-0.14, 5.31, 23.0], [-8.51, 0.15, 23.76], [-7.35, 3.57, 23.71], [-10.56, 3.62, 23.79], [-10.16, 6.61, 24.82], [-0.05, 1.95, 24.37], [-0.29, 0.5, 45.02], [-2.27, 1.68, 44.46], [-0.29, 2.89, 42.5], [-0.29, 0.48, 40.55], [-2.26, 1.72, 39.91], [-0.29, 0.46, 38.15], [-2.26, 1.7, 37.54], [-0.29, 2.9, 35.65], [-0.29, 0.48, 33.75], [-2.26, 1.72, 33.14], [-0.29, 0.46, 31.38], [-2.25, 1.72, 30.76], [-0.29, 2.96, 28.88], [-0.31, 0.44, 27.26], [-1.98, 1.7, 26.21], [-4.24, 0.5, 45.02], [-6.22, 1.68, 44.46], [-4.24, 2.89, 42.5], [-4.24, 0.48, 40.55], [-6.21, 1.72, 39.91], [-4.24, 0.46, 38.15], [-6.21, 1.7, 37.54], [-4.24, 2.9, 35.65], [-4.24, 0.48, 33.75], [-6.21, 1.72, 33.14], [-4.24, 0.46, 31.38], [-6.21, 1.69, 30.76], [-4.19, 2.87, 28.81], [-4.13, 0.43, 27.05], [-6.17, 1.6, 26.31], [-2.27, 4.11, 45.02], [-4.24, 5.3, 44.46], [-2.27, 6.5, 42.5], [-2.27, 4.09, 40.55], [-4.24, 5.33, 39.91], [-2.26, 4.07, 38.15], [-4.24, 5.31, 37.54], [-2.26, 6.51, 35.65], [-2.26, 4.1, 33.75], [-4.24, 5.33, 33.14], [-2.26, 4.07, 31.38], [-4.24, 5.3, 30.77], [-2.29, 6.5, 28.9], [-2.35, 4.14, 26.24], [-4.42, 5.33, 26.45], [-8.19, 0.5, 45.02], [-10.17, 1.68, 44.46], [-8.19, 2.89, 42.5], [-8.19, 0.48, 40.55], [-10.16, 1.72, 39.91], [-8.19, 0.46, 38.15], [-10.16, 1.7, 37.54], [-8.19, 2.9, 35.65], [-8.19, 0.48, 33.75], [-10.16, 1.72, 33.14], [-8.19, 0.46, 31.38], [-10.17, 1.72, 30.76], [-8.23, 2.84, 28.82], [-8.27, 0.41, 26.91], [-10.47, 1.94, 26.32], [-6.22, 4.11, 45.02], [-8.19, 5.3, 44.46], [-6.22, 6.5, 42.5], [-6.21, 4.09, 40.55], [-8.19, 5.33, 39.91], [-6.21, 4.07, 38.15], [-8.19, 5.31, 37.54], [-6.21, 6.51, 35.65], [-6.21, 4.1, 33.75], [-8.19, 5.33, 33.14], [-6.21, 4.07, 31.38], [-8.18, 5.31, 30.78], [-6.22, 6.55, 28.89], [-6.24, 4.12, 27.11], [-8.05, 5.33, 26.54], [-10.17, 4.11, 45.02], [-0.29, 5.3, 44.46], [-10.17, 6.5, 42.5], [-10.16, 4.09, 40.55], [-0.29, 5.33, 39.91], [-10.16, 4.07, 38.15], [-0.29, 5.31, 37.54], [-10.16, 6.51, 35.65], [-10.16, 4.1, 33.75], [-0.29, 5.33, 33.14], [-10.16, 4.07, 31.38], [-0.29, 5.28, 30.77], [-10.12, 6.49, 28.87], [-10.16, 4.23, 26.74], [-0.36, 5.42, 26.18]], "largest_force_eV_per_A": 0.027}, "run_times": ["structure search with the learned potential PET-MAD and D3 (174 atoms): 313 s on 16 vCPUs (AMD EPYC).", "r²SCAN+rVV10 potentials and edges of a bulk crystal in our DFT code, 2 runs (5 to 12 atoms): 5 to 8 s each on 16 vCPUs (AMD EPYC).", "HSE06 band edges of a bulk crystal in our DFT code (12 atoms): 12 s on 16 vCPUs (AMD EPYC).", "HSE06 band edges of a bulk crystal in our DFT code (5 atoms): 16 s on 16 vCPUs (AMD EPYC).", "r²SCAN+rVV10 relaxation of a slab in our DFT code, 3 runs (84 to 174 atoms): 70 to 616 s each on 16 vCPUs (AMD EPYC, Intel Xeon).", "r²SCAN+rVV10 single point of a slab in our DFT code, 3 runs (84 to 174 atoms): 49 to 304 s each on 16 vCPUs (AMD EPYC, Intel Xeon)."]}